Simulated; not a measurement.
{"material": "P6₃mc InN(10-10) on P-3m1 BaMg₂As₂(10-11)", "family": "junctions of semiconductors and insulators", "design": {"substrate": "BaMg2As2", "film": "InN", "fit": 1}, "method": "One abrupt interface between two stoichiometric slabs in vacuum, at 0 K, with the film strained to the substrate. Indices are on the axes of each space group's standard setting. Each crystal was relaxed beforehand in r²SCAN+rVV10 in VASP. The learned potential PET-MAD ranked its faces and endings, and with D3 chose the arrangement, and but for magnetic metals and some other magnets set the film's thinning and inner displacements and each slab's far face, which DFT holds as they are. r²SCAN+rVV10 in our DFT code (PAW, 480 eV, dipole correction) relaxed up to 6 Å on each side of the interface, and the same atoms of each slab alone, for up to three pairs of endings. The values are those of the pair with the highest work of separation less the cost of its two cuts, which is the potential's less what the bare slabs gain in DFT. Band edges are those of the unstrained bulk crystals in HSE06, plus any spin–orbit shift from r²SCAN in VASP, lined up by the atoms' potentials in each slab's middle, and followed to the interface along any field there.", "check_against_measurements": {"summary": "The valence offsets were compared with published measurements on 103 pairs, whatever face was measured, and the conduction offsets on 40, many of them derived from measured gaps. They were 0.91 and 0.93 eV off (root mean square). Half of the valence offsets were within 0.38 eV, but 19 missed by over 1 eV, and the worst by 3.9 eV. Sorted afterwards, those with a face that is said to be made neutral by a partly filled plane, or with a warning of a field, did no better than predicting no change, and those with a gap of over 6 eV were about 1.2 eV off. The work and the dipole are unchecked. About a fifth of the library was added after this comparison: most of its magnets, ordered alloys and semimetals, every crystal of over 24 atoms, and those with Pr, Nd or a noble gas.", "properties": {"valence offset": {"bar": "missed, with a mean error in a change of 0.92 eV, against a bar of 0.35 and 1.76 for predicting no change", "least_change_taken_as_resolved": "0.95 eV"}, "conduction offset": {"bar": "missed, with a mean error in a change of 0.70 eV, against a bar of 0.35 and 1.42 for predicting no change", "least_change_taken_as_resolved": "0.95 eV"}}}, "warnings": ["Nothing tests how far the two crystals would react in time, or whether this interface could be grown. Other faces, endings or oxygen contents can give very different values."], "caution": "Some of these results are doubtful; see the notes after them.", "substrate": {"formula": "BaMg2As2", "space_group": "P-3m1", "lattice_lengths_A": [4.468, 4.468, 7.729], "face": "(10-11)", "cells_in_the_ending": 1, "outer_planes_before_relaxing": "Mg, BaAs at 0.9 Å, As at 1.2 Å, Mg at 2.0 Å", "on_the_relaxed_bare_face": "each element's outermost atom lies at a depth of 0.0 Å for Mg, 0.4 Å for As and 0.5 Å for Ba", "hse06_gap_eV": 1.57, "r2scan_rvv10_gap_without_spin_orbit_coupling_eV": 1.4, "spin_orbit_coupling_included": true, "bare_ionisation_energy_eV": 3.91, "bare_electron_affinity_eV": 2.34}, "film": {"formula": "InN", "space_group": "P6_3mc", "lattice_lengths_A": [3.54, 3.54, 5.723], "face": "(10-10)", "cells_in_the_ending": 1, "outer_planes_before_relaxing": "InN, InN at 1.0 Å", "on_the_relaxed_bare_face": "each element's outermost atom lies at a depth of 0.0 Å for N and 0.3 Å for In", "note": "The lattice lengths are the unstrained crystal's, and the bare levels the strained film's.", "hse06_gap_eV": 0.68, "r2scan_rvv10_gap_without_spin_orbit_coupling_eV": 0.04, "spin_orbit_coupling_included": true, "bare_ionisation_energy_eV": 5.85, "bare_electron_affinity_eV": 5.16}, "fit": "4 cells of InN(10-10) on 2 of BaMg₂As₂(10-11), with [2-42-3] along [2-1-1-3], in 77.2 Å² and 198 atoms; the film is strained by −0.3% and −4.5% in the plane and +2.2% along its normal", "values": {"valence_offset_eV": -0.61, "conduction_offset_eV": -1.5, "work_of_separation_J_per_m2": 1.23, "shortest_distance_across_A": 2.0, "interface_dipole_eV": 1.33, "alignment": "staggered (type II), with the lower conduction edge in InN and the higher valence edge in BaMg₂As₂"}, "standard_errors": {"valence_offset_eV": 0.2, "conduction_offset_eV": 0.2, "interface_dipole_eV": 0.2}, "definitions": {"valence_offset_eV": "The film's valence edge less the substrate's.", "conduction_offset_eV": "The film's conduction edge less the substrate's.", "work_of_separation_J_per_m2": "The energy to part the interface into two relaxed slabs, with the film still strained.", "shortest_distance_across_A": "The shortest distance between an atom of the substrate and one of the film.", "interface_dipole_eV": "How far joining raises the film's levels against the substrate's, from where a common vacuum level puts them.", "standard_errors": "Rough allowances for tied endings, a field in a slab, charge in r²SCAN's bands or a semimetal's gap on the k-mesh. They aren't statistical, and leave out the method's own error."}, "search": ["the learned potential PET-MAD, with D3's dispersion, relaxed 32 placings, and has a work of separation of 1.20 J/m² for this one", "BaMg₂As₂ ends, before relaxing and in one cell of its face, in Mg, BaAs at 0.9 Å, As at 1.2 Å, Mg at 2.0 Å", "InN ends, before relaxing and in one cell of its face, in InN, InN at 1.0 Å"], "other_endings": [], "bonding": "shortest distance across 2.00 Å (N–Mg, the film's atom first); contacts within 1.17 times their covalent radii and 0.7 Å of both atoms' shortest: N–Mg 2.6 per nm² at 2.00–2.08 Å, N–Ba 2.6 per nm² at 2.67–3.17 Å, In–As 3.9 per nm² at 2.78–2.89 Å, In–Ba 1.3 per nm² at 3.45 Å", "structure": {"cell_A": [[2.234, 8.643, 0.0], [-8.936, 0.0, 0.0], [0.0, 0.0, 60.48]], "symbols": "Mg As Ba As Mg Mg As Ba As Mg Mg As Ba As Mg Mg As Ba As Mg Mg As Ba As Mg Mg As Ba As Mg Mg As Ba As Mg Mg As Ba As Mg Mg As Ba As Mg Mg As Ba As Mg Mg As Ba As Mg Mg As Ba As Mg Mg As Ba As Mg Mg As Ba As Mg In N In N In N In N In N In N In N In N In N In N In N In N In N In N In N In N In N In N In N In N In N In N In N In N In N In N In N In N In N In N In N In N In N In N In N In N In N In N In N In N In N In N In N In N In N In N In N In N In N In N In N In N In N In N In N In N In N In N In N In N In N In N In N In N", "substrate_atoms": 70, "positions_from_the_learned_potential_A": [[-4.47, 3.12, 6.63], [-2.23, 4.41, 7.02], [-4.47, 6.92, 7.15], [-4.47, 0.69, 7.49], [-2.24, 1.92, 8.35], [-2.23, 4.85, 9.69], [-4.47, 6.15, 10.46], [-2.24, 8.62, 10.72], [-2.24, 2.46, 10.96], [-4.47, 3.74, 11.71], [-4.47, 6.6, 13.17], [-2.23, 7.89, 13.96], [-2.23, 1.71, 14.17], [-4.47, 4.18, 14.37], [-2.23, 5.48, 15.17], [-2.23, 8.33, 16.63], [-2.23, 0.98, 17.42], [-4.47, 3.45, 17.63], [-2.23, 5.92, 17.83], [-4.47, 7.21, 18.63], [-2.23, 1.42, 20.09], [-4.47, 2.71, 20.88], [-2.23, 5.18, 21.09], [-4.47, 7.65, 21.29], [-4.47, 0.3, 22.09], [-4.47, 3.15, 23.55], [-2.23, 4.46, 24.35], [-4.45, 6.95, 24.47], [-4.41, 0.72, 24.73], [-2.31, 2.1, 25.61], [-2.31, 4.98, 27.03], [-4.54, 6.48, 27.55], [-2.0, 8.46, 28.37], [-2.25, 2.71, 28.34], [-4.82, 4.43, 28.93], [-0.0, 3.12, 6.63], [-6.7, 4.41, 7.02], [-0.0, 6.92, 7.15], [-0.0, 0.69, 7.49], [-6.7, 1.92, 8.35], [-6.7, 4.85, 9.69], [-0.0, 6.15, 10.46], [-6.7, 8.62, 10.72], [-6.7, 2.46, 10.96], [0.0, 3.74, 11.71], [-0.0, 6.6, 13.17], [-6.7, 7.89, 13.96], [-6.7, 1.71, 14.17], [-0.0, 4.18, 14.37], [-6.7, 5.48, 15.17], [-6.7, 8.33, 16.63], [-6.7, 0.98, 17.42], [0.0, 3.45, 17.63], [-6.7, 5.92, 17.83], [0.0, 7.21, 18.63], [-6.7, 1.42, 20.09], [0.0, 2.71, 20.88], [-6.7, 5.18, 21.09], [-0.0, 7.65, 21.29], [0.0, 0.3, 22.09], [-0.0, 3.15, 23.55], [-6.72, 4.4, 24.29], [-0.01, 6.92, 24.59], [-0.05, 0.77, 24.8], [-6.63, 1.91, 25.49], [-6.67, 4.96, 26.83], [0.1, 5.96, 28.02], [-0.1, 0.13, 28.07], [-6.37, 2.34, 28.06], [0.4, 3.44, 28.99], [-5.28, 5.57, 53.56], [-3.17, 2.84, 53.85], [-2.1, 4.35, 52.83], [-3.4, 6.03, 52.74], [-6.58, 4.37, 50.64], [-4.54, 1.73, 50.7], [-3.49, 3.26, 49.64], [-4.81, 4.96, 49.62], [-5.17, 5.44, 47.56], [-3.14, 2.81, 47.56], [-2.1, 4.36, 46.5], [-3.42, 6.05, 46.49], [-6.57, 4.36, 44.43], [-4.53, 1.73, 44.43], [-3.5, 3.27, 43.36], [-4.81, 4.97, 43.36], [-5.17, 5.44, 41.29], [-3.14, 2.81, 41.3], [-2.1, 4.36, 40.23], [-3.42, 6.05, 40.23], [-6.57, 4.36, 38.16], [-4.53, 1.73, 38.16], [-3.5, 3.27, 37.1], [-4.81, 4.97, 37.09], [-5.16, 5.43, 35.02], [-3.13, 2.83, 35.01], [-2.13, 4.41, 33.96], [-3.46, 6.1, 33.9], [-6.55, 4.34, 31.92], [-4.57, 1.69, 31.86], [-3.33, 3.14, 30.88], [-4.75, 4.78, 30.9], [-2.49, 7.73, 53.56], [-0.37, 5.0, 53.85], [0.69, 6.51, 52.83], [-0.61, 8.19, 52.74], [-3.79, 6.53, 50.64], [-1.75, 3.89, 50.7], [-0.7, 5.43, 49.64], [-2.02, 7.12, 49.62], [-2.38, 7.6, 47.56], [-0.34, 4.97, 47.56], [0.69, 6.52, 46.5], [-0.62, 8.21, 46.49], [-3.78, 6.52, 44.43], [-1.74, 3.89, 44.43], [-0.71, 5.44, 43.36], [-2.02, 7.13, 43.36], [-2.38, 7.6, 41.29], [-0.34, 4.97, 41.3], [0.69, 6.52, 40.23], [-0.62, 8.21, 40.23], [-3.78, 6.52, 38.16], [-1.74, 3.89, 38.16], [-0.71, 5.44, 37.1], [-2.02, 7.13, 37.09], [-2.39, 7.59, 35.03], [-0.37, 4.94, 35.05], [0.66, 6.5, 34.07], [-0.63, 8.21, 33.99], [-3.75, 6.47, 31.75], [-1.68, 3.99, 31.9], [-0.71, 5.59, 30.76], [-2.05, 7.22, 30.74], [0.86, 3.41, 53.56], [-5.96, 0.68, 53.85], [-4.89, 2.19, 52.83], [-6.2, 3.87, 52.74], [-0.44, 2.21, 50.64], [-5.1, 8.22, 50.7], [-6.28, 1.1, 49.64], [-7.6, 2.8, 49.62], [-7.97, 3.27, 47.56], [-5.93, 0.65, 47.56], [-4.9, 2.19, 46.5], [-6.21, 3.89, 46.49], [-0.43, 2.19, 44.43], [-5.09, 8.21, 44.43], [-6.29, 1.11, 43.36], [-7.6, 2.81, 43.36], [-7.97, 3.27, 41.29], [-5.93, 0.65, 41.3], [-4.9, 2.19, 40.23], [-6.21, 3.89, 40.23], [-0.43, 2.19, 38.16], [-5.09, 8.21, 38.16], [-6.29, 1.11, 37.1], [-7.6, 2.81, 37.09], [-7.97, 3.26, 35.04], [-5.9, 0.66, 35.03], [-4.88, 2.21, 33.96], [-6.21, 3.88, 33.99], [-0.49, 2.2, 31.96], [-5.0, 8.26, 31.84], [-6.41, 1.34, 30.79], [-7.79, 2.95, 30.88], [-1.93, 1.25, 53.56], [-6.52, 7.16, 53.85], [-7.68, 0.03, 52.83], [-0.05, 1.71, 52.74], [-3.23, 0.04, 50.64], [1.05, 6.06, 50.7], [-6.84, 7.59, 49.64], [-1.46, 0.64, 49.62], [-1.82, 1.11, 47.56], [-6.49, 7.13, 47.56], [-7.69, 0.03, 46.5], [-0.06, 1.73, 46.49], [-3.22, 0.03, 44.43], [1.05, 6.05, 44.43], [-6.85, 7.6, 43.36], [-1.46, 0.65, 43.36], [-1.82, 1.11, 41.29], [-6.49, 7.13, 41.3], [-7.69, 0.03, 40.23], [-0.06, 1.73, 40.23], [-3.22, 0.03, 38.16], [1.05, 6.05, 38.16], [-6.85, 7.6, 37.1], [-1.46, 0.65, 37.09], [-1.82, 1.12, 35.04], [-6.47, 7.14, 35.02], [-7.63, 0.03, 33.99], [-0.05, 1.69, 33.99], [-1.02, 8.64, 31.92], [1.02, 5.99, 32.0], [-6.94, 7.67, 31.33], [-1.47, 0.61, 30.84]], "relaxed_positions_A": [[-4.47, 3.12, 6.63], [-2.23, 4.41, 7.02], [-4.47, 6.92, 7.15], [-4.47, 0.69, 7.49], [-2.24, 1.92, 8.35], [-2.23, 4.85, 9.69], [-4.47, 6.15, 10.46], [-2.24, 8.62, 10.72], [-2.24, 2.46, 10.96], [-4.47, 3.74, 11.71], [-4.47, 6.6, 13.17], [-2.23, 7.89, 13.96], [-2.23, 1.71, 14.17], [-4.47, 4.18, 14.37], [-2.23, 5.48, 15.17], [-2.23, 8.33, 16.63], [-2.23, 0.98, 17.42], [-4.47, 3.45, 17.63], [-2.23, 5.92, 17.83], [-4.47, 7.21, 18.63], [-2.23, 1.42, 20.09], [-4.47, 2.71, 20.88], [-2.23, 5.18, 21.09], [-4.47, 7.65, 21.29], [-4.47, 0.3, 22.09], [-4.47, 3.15, 23.55], [-2.23, 4.47, 24.35], [-4.44, 6.95, 24.47], [-4.41, 0.71, 24.74], [-2.31, 2.1, 25.61], [-2.3, 4.99, 27.03], [-4.54, 6.49, 27.56], [-1.99, 8.47, 28.4], [-2.25, 2.72, 28.36], [-4.81, 4.42, 28.94], [-0.0, 3.12, 6.63], [-6.7, 4.41, 7.02], [-0.0, 6.92, 7.15], [-0.0, 0.69, 7.49], [-6.7, 1.92, 8.35], [-6.7, 4.85, 9.69], [-0.0, 6.15, 10.46], [-6.7, 8.62, 10.72], [-6.7, 2.46, 10.96], [0.0, 3.74, 11.71], [0.0, 6.6, 13.17], [-6.7, 7.89, 13.96], [-6.7, 1.71, 14.17], [0.0, 4.18, 14.37], [-6.7, 5.48, 15.17], [-6.7, 8.33, 16.63], [-6.7, 0.98, 17.42], [0.0, 3.45, 17.63], [-6.7, 5.92, 17.83], [0.0, 7.21, 18.63], [-6.7, 1.42, 20.09], [0.0, 2.71, 20.88], [-6.7, 5.18, 21.09], [0.0, 7.65, 21.29], [0.0, 0.3, 22.09], [0.0, 3.15, 23.55], [-6.71, 4.4, 24.3], [-0.01, 6.93, 24.58], [-0.04, 0.76, 24.81], [-6.63, 1.91, 25.48], [-6.67, 4.95, 26.84], [0.11, 5.96, 28.04], [-0.08, 0.14, 28.06], [-6.36, 2.33, 28.06], [0.4, 3.43, 29.01], [-5.29, 5.57, 53.57], [-3.17, 2.85, 53.86], [-2.1, 4.35, 52.84], [-3.41, 6.04, 52.75], [-6.59, 4.37, 50.65], [-4.54, 1.74, 50.71], [-3.5, 3.27, 49.65], [-4.81, 4.97, 49.63], [-5.18, 5.44, 47.57], [-3.14, 2.81, 47.58], [-2.11, 4.36, 46.51], [-3.42, 6.06, 46.5], [-6.58, 4.36, 44.44], [-4.54, 1.73, 44.44], [-3.5, 3.28, 43.37], [-4.82, 4.98, 43.37], [-5.18, 5.44, 41.3], [-3.14, 2.81, 41.31], [-2.11, 4.36, 40.24], [-3.42, 6.06, 40.24], [-6.58, 4.36, 38.17], [-4.54, 1.73, 38.18], [-3.5, 3.28, 37.11], [-4.82, 4.98, 37.1], [-5.17, 5.43, 35.03], [-3.13, 2.83, 35.02], [-2.13, 4.42, 33.96], [-3.46, 6.1, 33.92], [-6.56, 4.34, 31.92], [-4.57, 1.7, 31.86], [-3.32, 3.14, 30.89], [-4.76, 4.79, 30.9], [-2.49, 7.73, 53.57], [-0.38, 5.01, 53.86], [0.69, 6.51, 52.84], [-0.62, 8.2, 52.75], [-3.79, 6.53, 50.65], [-1.75, 3.9, 50.71], [-0.7, 5.43, 49.65], [-2.02, 7.13, 49.63], [-2.39, 7.6, 47.57], [-0.35, 4.98, 47.58], [0.68, 6.52, 46.51], [-0.63, 8.22, 46.5], [-3.78, 6.52, 44.44], [-1.75, 3.9, 44.44], [-0.71, 5.44, 43.37], [-2.02, 7.14, 43.37], [-2.39, 7.6, 41.3], [-0.35, 4.98, 41.31], [0.68, 6.52, 40.24], [-0.63, 8.22, 40.24], [-3.78, 6.52, 38.17], [-1.75, 3.9, 38.18], [-0.71, 5.44, 37.11], [-2.02, 7.14, 37.1], [-2.4, 7.59, 35.03], [-0.37, 4.95, 35.07], [0.66, 6.5, 34.06], [-0.63, 8.21, 34.01], [-3.76, 6.47, 31.75], [-1.68, 4.0, 31.91], [-0.71, 5.59, 30.75], [-2.06, 7.21, 30.76], [0.86, 3.41, 53.57], [-5.96, 0.69, 53.86], [-4.9, 2.19, 52.84], [-6.2, 3.88, 52.75], [-0.44, 2.21, 50.65], [-5.1, 8.22, 50.71], [-6.29, 1.11, 49.65], [-7.61, 2.81, 49.63], [-7.97, 3.28, 47.57], [-5.93, 0.65, 47.58], [-4.9, 2.2, 46.51], [-6.21, 3.9, 46.5], [-0.43, 2.2, 44.44], [-5.1, 8.22, 44.44], [-6.3, 1.12, 43.37], [-7.61, 2.81, 43.37], [-7.97, 3.28, 41.3], [-5.93, 0.65, 41.31], [-4.9, 2.2, 40.24], [-6.21, 3.9, 40.24], [-0.43, 2.2, 38.17], [-5.1, 8.22, 38.18], [-6.3, 1.12, 37.11], [-7.61, 2.81, 37.1], [-7.97, 3.26, 35.04], [-5.91, 0.67, 35.05], [-4.89, 2.21, 33.96], [-6.22, 3.88, 34.0], [-0.49, 2.2, 31.96], [-4.99, 8.26, 31.85], [-6.41, 1.34, 30.78], [-7.79, 2.95, 30.89], [-1.93, 1.25, 53.57], [-6.52, 7.17, 53.86], [-7.69, 0.03, 52.84], [-0.06, 1.71, 52.75], [-3.23, 0.05, 50.65], [1.04, 6.06, 50.71], [-6.85, 7.59, 49.65], [-1.46, 0.65, 49.63], [-1.83, 1.12, 47.57], [-6.49, 7.14, 47.58], [-7.69, 0.04, 46.51], [-0.07, 1.73, 46.5], [-3.22, 0.04, 44.44], [1.05, 6.06, 44.44], [-6.86, 7.6, 43.37], [-1.47, 0.65, 43.37], [-1.83, 1.12, 41.3], [-6.49, 7.14, 41.31], [-7.69, 0.04, 40.24], [-0.07, 1.73, 40.24], [-3.22, 0.04, 38.17], [1.05, 6.06, 38.18], [-6.86, 7.6, 37.11], [-1.47, 0.65, 37.1], [-1.83, 1.12, 35.04], [-6.48, 7.14, 35.03], [-7.63, 0.04, 33.98], [-0.06, 1.7, 34.01], [-1.02, 8.63, 31.93], [1.02, 5.99, 32.0], [-6.93, 7.67, 31.32], [-1.47, 0.62, 30.86]], "largest_force_eV_per_A": 0.045}, "notes_on_the_results": {"warnings": ["r²SCAN all but closes InN's gap, so its edges are less sure.", "In r²SCAN's narrower gaps the two crystals' bands overlap, so charge that passes between them may make the offsets too small."]}, "run_times": ["structure search with the learned potential PET-MAD and D3 (198 atoms): 372 s on 16 vCPUs (AMD EPYC).", "r²SCAN+rVV10 potentials and edges of a bulk crystal in our DFT code, 2 runs (4 to 5 atoms): 4 s each on 16 vCPUs (AMD EPYC).", "HSE06 band edges of a bulk crystal in our DFT code, 2 runs (4 to 5 atoms): 6 s each on 16 vCPUs (AMD EPYC).", "r²SCAN+rVV10 relaxation of a slab in our DFT code, 3 runs (70 to 198 atoms): 73 to 443 s each on 16 vCPUs (Intel Xeon).", "r²SCAN+rVV10 single point of a slab in our DFT code (198 atoms): 364 s on 60 vCPUs (Intel Xeon).", "r²SCAN+rVV10 single point of a slab in our DFT code, 2 runs (70 to 128 atoms): 151 to 187 s each on 16 vCPUs (Intel Xeon)."]}